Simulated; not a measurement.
{"property": "local vibrational modes of a defect", "host": "3C-SiC", "formula": "SiC", "defect": "a vacancy of C paired with an interstitial H", "symbol": "v_C–H_i", "charge": "0", "space_group_of_the_host": "F-43m", "series": ["Local modes of an interstitial H paired with another defect, in 3C-SiC", "Local modes of v_C–H_i in 3C-SiC, by charge", "Local modes of v_C–H_i(0) across hosts"], "method": "Every value is calculated by DFT, and not measured, in the plane-wave PAW program VASP 6.6.1, and is in the meta-GGA r²SCAN unless it's under another method's name. The cell has 90 sites, on the lattice of r²SCAN in our DFT code, with one mean-value k-point, a cutoff of 500 eV and the PAW files C_GW_new, H_GW and Si. Each run began with a rough one in PBEsol. The form and spin that it starts from were the lowest at this charge in HSE06, in a search of many sites, shapes and spins in our DFT code, on an earlier build, in which this charge is stable for some Fermi levels. That leaves out states whose carrier spreads into the host's bands. Such a search misses a lower form in about 4% of cases. r²SCAN relaxed that start, and moved the light atom (H#1) by ±0.02 Å along three axes. The other force constants began as the perfect supercell's in r²SCAN, with guessed springs for new bonds. Those that a local mode needs were then calculated, by further moves along it, until at least 95% of it lay along calculated moves. That analysis is by our own code. To compare methods, the screened hybrid HSE06 and the GGAs PBEsol and RPBE were each set to relax the defect in that cell, and to move it there along the highest of those modes, up to three (only the highest of a degenerate set), allowing for a small change in their shape. All keep that one lattice. Each method's own would change its values. A stretch's anharmonic levels solve Schrödinger's equation on r²SCAN's curve along that mode alone. That leaves out its coupling to bends, rotation and the neighbours' own motion, which matters most for H between two atoms or in a strong hydrogen bond. There is no dispersion term, spin–orbit coupling, temperature or zero-point expansion of the lattice.", "lab_check": "For modes of H, r²SCAN passed a check against 43 measured lines, mostly stretches, in Si, Ge, III–V and II–VI compounds and oxides. Taking the anharmonic fundamental where one is given, it was 3.3% off on average and 12% at worst, and its changes between defects in one host were 15% off, with the right sign in all 61 that were over 3%. Ten of those stretches have only a harmonic value, which was 5% too high on average. With the same anharmonic shifts, HSE06 was about 4% off (mostly too high), PBEsol 6% (mostly too low) and RPBE 3%. Over both H and heavier atoms, 45 isotope shifts were 4.6% off. Most of the measured lines were read in abstracts, reviews and tables, and no mode in a gap of the host's bands was among them.", "known_error": "In 95 defects in oxides, nitrides and other crystals with wide gaps, a cell of about twice this size changed local modes by 0.5% on average and 2.6% at most, but for one that relaxed otherwise. A 2×2×2 k-mesh changed those of about 120 defects by 0.2% on average and 3% at most. Harder PAW files at 950 eV changed 115 defects' modes by 0.5% on average and 7% at most. Moving every atom changed three defects' by at most 0.2%. A mode near a band's edge can count as local in one cell and not in another, and one can be missed if it's weakly localised, above all in a gap, or if it lies mostly on a displaced neighbour. Under 1,000 cm⁻¹ HSE06's values, which come from its forces, are now and then rough. ", "definitions": "A local mode here lies outside the perfect crystal's phonon bands (over 1% above their top, or in a gap and 2.5% clear of them), and has at least 30% of its kinetic energy on the light atoms and their neighbours. The defect's other atoms may have modes of their own, which are given apart, and only where they were calculated and lie over 2% above the bands. The point group is that of the atoms within about 3 Å of the defect, to 0.05 Å. Modes that it makes degenerate are given as one, at their mean, since the cell's shape and its k-points can split them, and can lower the point group too. Wavenumbers are harmonic unless they're called anharmonic, and are for each element's commonest isotope. Whether a mode shows in infrared absorption or Raman scattering isn't calculated. A light atom's force constants and own wavenumbers are with every other atom held, along its three principal axes, and aren't lines of a spectrum. Its quartiles are those of the wavenumbers among which its kinetic energy along that axis is shared once all atoms move. Inside the host's bands these are rough, since they rest mostly on the perfect crystal's force constants, and are no sharp lines. A small v is a vacancy.", "structure_in_r²SCAN": {"shape": "One H lies between the sites, with 2 Si at 1.63 to 1.64 Å. A 4-fold site of C is empty, 0.94 Å from the H.", "point_group": "C2v", "atoms_Å": {"H#1": "0.000 0.000 0.000", "Si#2": "1.150 0.257 -1.123", "Si#3": "-1.142 0.254 1.145"}, "largest_force_left_eV/Å": 0.008}, "electrons_in_r²SCAN": {"net_spin_μB": 1, "moments_in_the_atoms'_spheres_μB": {"Si#2": 0.13, "Si#3": 0.13}, "least_gap_within_one_spin_at_the_k_point_eV": 0.88, "energies_of_other_net_spins_above_it_unrelaxed_eV": {"3 μB": 1.77}}, "top_of_the_host's_phonon_bands_in_r²SCAN": "965 cm⁻¹, from the force constants of a perfect cell of 216 sites. Those lack the long-range field of the longest longitudinal optical waves, which may lie higher, or in a gap. Without that field a gap among the optical bands can also close, and a mode in it then isn't listed.", "local_modes": [{"r²SCAN_wavenumber_cm⁻¹": 1311, "degeneracy": 1, "lies": "36% above the host's phonon bands", "motion": "H#1 moves to and fro between Si#2 and Si#3, lengthening one distance as it shortens the other: an asymmetric stretch.", "shares_of_its_kinetic_energy": {"H#1": 0.94}, "moves_for_a_longest_of_1": {"H#1": "-0.69 -0.06 0.72"}, "changes_of_bonds_with_those_moves": {"H#1–Si#2": 1.01, "H#1–Si#3": -0.99}, "direction_of_H#1's_move": "4° from a ⟨110⟩ direction", "isotopes_in_r²SCAN": [{"change": "D in place of H at H#1", "no_value": "It then mixes with other modes, or no longer counts as local."}], "anharmonic_in_r²SCAN": {"fundamental_cm⁻¹": "not given, as the stretch pulls on the neighbours too hard for one coordinate to describe it, which makes its harmonic value rough too", "change_in_Si#2–H#1_in_Å_and_energy_in_eV": ["-0.398 1.060", "-0.199 0.167", "0.000 0.000", "0.199 0.151", "0.398 0.909"]}, "by_method_cm⁻¹": {"r²SCAN": 1311, "HSE06": 1192, "PBEsol": 1407, "RPBE": 1379}, "methods'_range_as_%_of_their_mean": 16.3}, {"r²SCAN_wavenumber_cm⁻¹": 1054, "degeneracy": 1, "lies": "9% above the host's phonon bands", "motion": "H#1 moves across its bonds to Si#2 and Si#3: a bend, or wag.", "shares_of_its_kinetic_energy": {"H#1": 0.89}, "moves_for_a_longest_of_1": {"H#1": "0.05 -1.00 -0.03"}, "changes_of_bonds_with_those_moves": {"H#1–Si#2": 0.11, "H#1–Si#3": 0.22}, "direction_of_H#1's_move": "3° from a ⟨100⟩ direction", "isotopes_in_r²SCAN": [{"change": "D in place of H at H#1", "no_value": "It then mixes with other modes, or no longer counts as local."}], "by_method_cm⁻¹": {"r²SCAN": 1054, "HSE06": 1066, "PBEsol": 962, "RPBE": 1002}, "methods'_range_as_%_of_their_mean": 10.2}], "light_atoms_in_r²SCAN": [{"atom": "H#1", "neighbours_Å": {"Si#2": 1.627, "Si#3": 1.637}, "angle_between_them_°": 162, "principal_axes": [{"axis": "-0.69 -0.06 0.72", "force_constant_eV/Å²": 6.02, "own_wavenumber_cm⁻¹": 1275, "quartiles_cm⁻¹": [1310, 1310, 1310]}, {"axis": "-0.06 1.00 0.03", "force_constant_eV/Å²": 3.89, "own_wavenumber_cm⁻¹": 1024, "quartiles_cm⁻¹": [1050, 1050, 1050]}, {"axis": "-0.72 -0.02 -0.69", "force_constant_eV/Å²": 2.98, "own_wavenumber_cm⁻¹": 896, "quartiles_cm⁻¹": [810, 970, 970]}], "harmonic_zero_point_energy_saved_by_D_meV": 57}], "bonds_by_method_Å": {"mean from H#1 to Si#2 and Si#3": {"r²SCAN": 1.632, "HSE06": 1.641, "PBEsol": 1.642, "RPBE": 1.634}}, "host_crystal": {"primitive_cell_Å": ["2.1783 -2.1783 0.0000", "-2.1783 0.0000 -2.1783", "2.1783 2.1783 0.0000"], "supercell_matrices": {"90 sites": [[1, 2, 4], [-1, 3, 1], [-4, -3, -2]]}}, "run_times": ["r²SCAN relaxation, force constants and local modes, in VASP, in the small cell (90 atoms): 4,637 s on 16 vCPUs (AMD EPYC).", "HSE06 relaxation and displacements, in VASP, in the small cell (90 atoms): 1,502 s on 32 vCPUs (AMD EPYC).", "PBEsol relaxation and displacements, in VASP, in the small cell (90 atoms): 392 s on 16 vCPUs (AMD EPYC).", "RPBE relaxation and displacements, in VASP, in the small cell (90 atoms): 619 s on 16 vCPUs (AMD EPYC).", "r²SCAN single point at another spin, in VASP, in the small cell (90 atoms): 101 s on 16 vCPUs (AMD EPYC)."]}